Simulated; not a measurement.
{"formula": "Ce2CoRu", "space_group": "Pmmn", "property": "orbital make-up of the electronic states", "method": {"name": "r²SCAN, with Löwdin's projections of the states", "program": "our DFT code", "known_error": "In our tests on 61 crystals, our DFT code and VASP agreed within 0.05 eV on a centre and 1 point on a share nine times in ten, but another choice of orbitals often changes a share by 10 to 60% of itself, and typically moves a centre by 0.1 eV, or by 0.3 for an early metal's d and 0.7 for a metal's p."}, "notes": ["Our DFT code projects the states on free atoms' orbitals, made orthogonal by Löwdin's method, and our own script averages over energy, so counts and shares are approximate.", "A shell's centre is the mean energy of the middle 80% of its filled states, over all its element's atoms, and its marks are the means around their 10% and 90% points. Its count includes its share of the bonds, so a formally empty shell has one too.", "Energies are from the Fermi level, and states are counted down to −12 eV, or −17 for Ce 5d. A shell may have gaps between its marks, so its centre is a mean and needn't be a level. Weight in a distant band can pull a mark far out, and the centre too.", "Densities of states are of both spins, and are converged to about 5%, except beside narrow peaks and in dips. Those at the Fermi level are averaged over about 0.1 eV, so beside a steep edge they take in its tail.", "The rest of the states lies in shells that aren't named, such as most elements' outer s, or in no orbital, as between the atoms. Most metals' empty p shells aren't projected on, so their neighbours' counts and shares take in part of that weight.", "The d shell of Ce is wide enough to take in part of the neighbours' states, so its weight in the filled states and at the Fermi level can be too high.", "These states are calculated without spin–orbit coupling, which would split Ce 4f.", "The remaining notes are on the crystal's structure and ground state.", "r²SCAN leaves the 4f electron of trivalent Ce at the Fermi level, which can make an insulator a metal. A partly filled 4f shell has several states in r²SCAN, and a calculation can end in one that is up to 0.1 eV per atom above the lowest."], "structure": {"origin_choice": 2, "cell": {"a": 4.367, "b": 4.593, "c": 8.348}, "sites": [["Ce", "2a", 0.25, 0.25, 0.0845], ["Ce", "2b", 0.25, 0.75, 0.407], ["Co", "2a", 0.25, 0.25, 0.8406], ["Ru", "2b", 0.25, 0.75, 0.6727]], "relaxed_in": "r²SCAN", "starting_structure": "a guess, made by putting other elements into another crystal's structure, and relaxing or resizing it with learned potentials"}, "values": {"filled_shells": {"Ce 5d": {"electrons_per_atom": 2.6, "centre_eV": -2.4, "lower_mark_eV": -3.8, "upper_mark_eV": -0.5}, "Ce 4f": {"electrons_per_atom": 1.1, "centre_eV": -1.73, "lower_mark_eV": -3.2, "upper_mark_eV": -0.2}, "Co 3d": {"electrons_per_atom": 7.8, "centre_eV": -2.41, "lower_mark_eV": -3.5, "upper_mark_eV": -1.2}, "Ru 4d": {"electrons_per_atom": 7.2, "centre_eV": -2.67, "lower_mark_eV": -3.8, "upper_mark_eV": -1.3}}, "states_at_the_fermi_level_per_eV_per_atom": 0.92, "mean_states_per_eV_per_atom_in_ranges_from_the_fermi_level": {"−1.5 to 0 eV": 0.94, "−0.3 to 0 eV": 0.76, "0 to 0.3 eV": 1.28, "0 to 1.5 eV": 4.64}, "shares_at_the_fermi_level_percent": {"Ce 4f": 41, "Ce 5d": 34, "Co 3d": 8, "Ru 4d": 5, "the rest": 12}, "states_at_the_fermi_level_per_eV_per_atom_of_its_element": {"Ce 5d": 0.63, "Ce 4f": 0.76, "Co 3d": 0.29, "Ru 4d": 0.18}}, "ground_state": {"method": "r²SCAN", "program": "our DFT code", "energy_above_hull_meV_per_atom": 0, "magnetic_order": "none"}, "notes_on_the_results": {"notes": ["Within 1.5 eV of the Fermi level the density of states, per eV and atom and averaged over about 0.1 eV, is highest (9.31) at +0.75 eV. It stays above half of that from +0.48 to +1.08 eV. Within 1.5 eV of the Fermi level it is lowest (0.44) at −0.50 eV."]}, "run_times": {"this_property": ["Our DFT code, r²SCAN single point with density of states (8 atoms, 320 k-points, 1,680-point k-mesh for the density of states): 37 s on 16 vCPUs (Intel Xeon)."]}}